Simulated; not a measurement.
{"material": "Pm-3m ScAl₃(100) on I4₁/amd Mg₂NF(001)", "family": "metals on semiconductors and insulators", "design": {"substrate": "Mg2NF", "film": "ScAl3", "fit": 1}, "method": "One abrupt interface between two stoichiometric slabs in vacuum, at 0 K, with the film strained to the substrate. Indices are on the axes of each space group's standard setting. Each crystal was relaxed beforehand in r²SCAN+rVV10 in VASP. The learned potential PET-MAD ranked its faces and endings, and with D3 chose the arrangement, and but for magnetic metals and some other magnets set the film's thinning and inner displacements and each slab's far face, which DFT holds as they are. r²SCAN+rVV10 in our DFT code (PAW, 480 eV, dipole correction) relaxed up to 6 Å on each side of the interface, and the same atoms of each slab alone, for up to three pairs of endings. The values are those of the pair with the highest work of separation less the cost of its two cuts, which is the potential's less what the bare slabs gain in DFT. Band edges are those of the unstrained bulk crystals in HSE06, plus any spin–orbit shift from r²SCAN in VASP, lined up by the atoms' potentials in each slab's middle, and followed to the interface along any field there.", "check_against_measurements": {"summary": "The barriers were compared with published measurements on 249 pairs, whatever face was measured and with a pair's two barriers related by its measured gap, and were 0.45 eV off for electrons and 0.53 for holes (root mean square), with the largest misses on wide gaps. Their differences between two substrates under one metal beat predicting none, though for electrons only narrowly without the gaps of over 5 eV, but those between two metals on one substrate didn't: they were 0.44 eV off against 0.38, though 70% of those measured at 0.2 eV or more had the right sign. The works were compared with those of 62 pairs, mostly from liquid drops on ceramics or glass and then raised by 28% (the median by which the solid metals' calculated surface energies exceed their liquids' measured surface tensions), and were 0.76 J/m² too high on average, most of all on nitrides, SiC and diamond, and their differences were worse than predicting none (1.04 against 0.54 J/m²). The dipole is unchecked. Where two metals' barriers were calculated to differ by 0.65 eV or more, the measured difference was typically a third of that, so a ranking of metals is the calculation's, and may not hold in real contacts. The 25 electron barriers that were calculated at 0.6 eV or less, with 1.5 eV or more for holes, were 0.5 eV too low on average. About a fifth of the library was added after this comparison: most of its magnets, ordered alloys and semimetals, every crystal of over 24 atoms, and those with Pr, Nd or a noble gas. Eleven electron barriers with those metals, seven of them Cr's, were then 0.77 eV off, or 0.43 without Cr on BN, which was 2.2 eV too low. Three more were stopped unfinished.", "properties": {"electron barrier": {"bar": "missed, with an error in a change of substrate of 0.63 eV, against a bar of 0.40 and 1.31 for predicting no change", "least_change_taken_as_resolved": "0.65 eV"}, "hole barrier": {"bar": "missed, with an error in a change of substrate of 0.80 eV, against a bar of 0.40 and 1.71 for predicting no change", "least_change_taken_as_resolved": "0.8 eV"}}, "failed": {"a barrier's change between two metals on one substrate": "an error of 0.44 eV, against a bar of 0.40 and 0.38 for predicting no change", "work of separation": "an error in a change of 1.04 J/m², against a bar of 0.45 and 0.54 for predicting no change"}}, "known_limit": "Against measurements of liquid metals on crystals with a gap, this method's works of separation did worse than predicting no change. They are those of ideal, clean faces, and can be many times the measured ones, above all on diamond, SiC and nitrides. Our DFT code often warns that a k-mesh, which is shifted off Γ, lacks the crystal's symmetry. For 107 bulk crystals with that warning, the HSE06 gaps were within 0.1 eV of VASP's. Its effect on the slabs is untested.", "warnings": ["Nothing tests how far the two crystals would react in time, or whether this interface could be grown. Other faces, endings or oxygen contents can give very different values."], "substrate": {"formula": "Mg2NF", "space_group": "I4_1/amd", "lattice_lengths_A": [4.156, 4.156, 9.986], "face": "(001)", "cells_in_the_ending": 1, "outer_planes_before_relaxing": "Mg, NF at 0.4 Å, Mg at 0.7 Å, Mg at 2.5 Å", "on_the_relaxed_bare_face": "each element's outermost atom lies at a depth of 0.0 Å for Mg, 0.1 Å for F and 0.3 Å for N", "hse06_gap_eV": 3.67, "r2scan_rvv10_gap_without_spin_orbit_coupling_eV": 2.93, "spin_orbit_coupling_included": false, "bare_ionisation_energy_eV": 4.92, "bare_electron_affinity_eV": 1.25}, "film": {"formula": "ScAl3", "space_group": "Pm-3m", "lattice_lengths_A": [4.079, 4.079, 4.079], "face": "(100)", "cells_in_the_ending": 1, "outer_planes_before_relaxing": "ScAl, Al₂ at 2.0 Å", "on_the_relaxed_bare_face": "each element's outermost atom lies at a depth of 0.0 Å for Sc and 0.1 Å for Al", "note": "The lattice lengths are the unstrained crystal's, and the bare levels the strained film's.", "bare_work_function_eV": 3.81}, "fit": "1 cell of ScAl₃(100) on 1 of Mg₂NF(001), with [001] along [100], in 17.3 Å² and 44 atoms; the film is strained by +1.9% and +1.9% in the plane and −1.0% along its normal", "values": {"electron_barrier_eV": 1.12, "hole_barrier_eV": 2.56, "work_of_separation_J_per_m2": 1.95, "shortest_distance_across_A": 2.2, "interface_dipole_eV": 1.44}, "standard_errors": {}, "definitions": {"electron_barrier_eV": "The substrate's conduction edge less the Fermi level.", "hole_barrier_eV": "The Fermi level less the substrate's valence edge.", "work_of_separation_J_per_m2": "The energy to part the interface into two relaxed slabs, with the film still strained.", "shortest_distance_across_A": "The shortest distance between an atom of the substrate and one of the film.", "interface_dipole_eV": "How far joining raises the film's levels against the substrate's, from where a common vacuum level puts them."}, "search": ["the learned potential PET-MAD, with D3's dispersion, relaxed 32 placings of 2 pairs of endings, and has a work of separation of 2.10 J/m² for this one", "Mg₂NF ends, before relaxing and in one cell of its face, in Mg, NF at 0.4 Å, Mg at 0.7 Å, Mg at 2.5 Å", "ScAl₃ ends, before relaxing and in one cell of its face, in ScAl, Al₂ at 2.0 Å"], "other_endings": ["in the same DFT with ScAl₃ ending in Al₂, ScAl at 2.0 Å, which ranks 0.40 J/m² behind: electron barrier 1.20 eV, hole barrier 2.47 eV, dipole +2.02 eV and work of separation 1.59 J/m², with a bare work function of 4.47 eV for ScAl₃ and Al–N nearest across (its joined cell's furthest atom, of F, moved 0.60 Å)"], "bonding": "shortest distance across 2.20 Å (Sc–N, the film's atom first); contacts within 1.17 times their covalent radii and 0.7 Å of both atoms' shortest: Sc–N 5.8 per nm² at 2.20 Å", "structure": {"cell_A": [[4.156, 0.0, 0.0], [0.0, 4.156, 0.0], [0.0, 0.0, 44.8]], "symbols": "Mg N F Mg Mg N F Mg Mg N F Mg Mg N F Mg Mg N F Mg Mg N F Mg Mg N F Mg Mg N F Mg Al Al Sc Al Al Al Sc Al Al Al Sc Al", "substrate_atoms": 32, "positions_from_the_learned_potential_A": [[2.07, 2.08, 7.27], [2.07, 0.0, 7.6], [4.15, 2.08, 7.33], [4.15, 4.15, 7.86], [2.08, 4.16, 9.7], [4.15, 4.16, 10.07], [2.08, 2.08, 10.13], [4.15, 2.08, 10.46], [4.16, 4.16, 12.2], [4.16, 2.08, 12.57], [2.08, 4.16, 12.57], [2.08, 2.08, 12.94], [4.16, 2.08, 14.7], [2.08, 2.08, 15.07], [4.16, 4.16, 15.07], [2.08, 0.0, 15.44], [2.08, 2.08, 17.2], [2.08, 4.16, 17.57], [4.16, 2.08, 17.57], [0.0, 0.0, 17.93], [2.08, 4.16, 19.69], [4.16, 4.16, 20.06], [2.08, 2.08, 20.06], [0.0, 2.08, 20.43], [0.0, 4.16, 22.22], [0.0, 2.08, 22.52], [2.08, 0.0, 22.73], [2.08, 2.08, 22.81], [0.0, 2.08, 24.69], [2.08, 2.08, 25.06], [0.0, 0.0, 24.45], [2.08, 0.0, 25.1], [0.0, 2.08, 37.53], [2.09, 4.15, 37.53], [2.08, 2.08, 35.47], [0.01, 0.0, 35.53], [0.01, 2.08, 33.46], [2.08, 4.15, 33.46], [2.08, 2.08, 31.45], [0.01, 0.0, 31.42], [0.01, 2.08, 29.38], [2.08, 0.0, 29.4], [2.08, 2.08, 27.24], [0.01, 0.0, 27.58]], "relaxed_positions_A": [[2.07, 2.08, 7.27], [2.07, 0.0, 7.6], [4.15, 2.08, 7.33], [4.15, 4.15, 7.86], [2.08, 4.16, 9.7], [4.15, 4.16, 10.07], [2.08, 2.08, 10.13], [4.15, 2.08, 10.46], [4.16, 4.16, 12.2], [4.16, 2.08, 12.57], [2.08, 4.16, 12.57], [2.08, 2.08, 12.94], [4.16, 2.08, 14.7], [2.08, 2.08, 15.07], [4.16, 4.16, 15.07], [2.08, 0.0, 15.44], [2.08, 2.08, 17.2], [2.08, 4.16, 17.57], [4.16, 2.08, 17.57], [0.0, 0.0, 17.93], [2.08, 4.16, 19.69], [4.16, 4.16, 20.06], [2.08, 2.08, 20.06], [0.0, 2.08, 20.43], [0.0, 4.16, 22.25], [0.0, 2.08, 22.52], [2.08, 0.0, 22.72], [2.08, 2.08, 22.86], [0.0, 2.08, 24.71], [2.08, 2.08, 25.08], [0.0, 0.0, 24.46], [2.08, 0.0, 25.17], [0.0, 2.08, 37.58], [2.08, 4.15, 37.58], [2.08, 2.08, 35.52], [0.0, 0.0, 35.58], [0.0, 2.08, 33.51], [2.08, 4.16, 33.51], [2.08, 2.08, 31.49], [0.0, 0.0, 31.48], [0.0, 2.08, 29.45], [2.08, 0.0, 29.46], [2.08, 2.08, 27.27], [0.0, 0.0, 27.62]], "largest_force_eV_per_A": 0.02}, "run_times": ["structure search with the learned potential PET-MAD and D3 (44 atoms): 85 s on 16 vCPUs (AMD EPYC).", "r²SCAN+rVV10 potentials and edges of a bulk crystal in our DFT code (8 atoms): 4 s on 16 vCPUs (AMD EPYC).", "HSE06 band edges of a bulk crystal in our DFT code (8 atoms): 4 s on 16 vCPUs (AMD EPYC).", "r²SCAN+rVV10 relaxation of a slab in our DFT code, 5 runs (12 to 44 atoms): 21 to 193 s each on 16 vCPUs (AMD EPYC, Intel Xeon).", "r²SCAN+rVV10 single point of a slab in our DFT code, 5 runs (12 to 44 atoms): 5 to 63 s each on 16 vCPUs (AMD EPYC, Intel Xeon)."]}